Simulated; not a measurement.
{"material": "Fmmm Cs₂P₃(001) on 4H SiC(10-10)", "family": "junctions of semiconductors and insulators", "design": {"substrate": "SiC 4H", "film": "Cs2P3", "fit": 1}, "method": "One abrupt interface between two stoichiometric slabs in vacuum, at 0 K, with the film strained to the substrate. Indices are on the axes of each space group's standard setting. Each crystal was relaxed beforehand in r²SCAN+rVV10 in VASP. The learned potential PET-MAD ranked its faces and endings, and with D3 chose the arrangement, and but for magnetic metals and some other magnets set the film's thinning and inner displacements and each slab's far face, which DFT holds as they are. r²SCAN+rVV10 in our DFT code (PAW, 480 eV, dipole correction) relaxed up to 6 Å on each side of the interface, and the same atoms of each slab alone, for up to three pairs of endings. The values are those of the pair with the highest work of separation less the cost of its two cuts, which is the potential's less what the bare slabs gain in DFT. Band edges are those of the unstrained bulk crystals in HSE06, plus any spin–orbit shift from r²SCAN in VASP, lined up by the atoms' potentials in each slab's middle, and followed to the interface along any field there.", "check_against_measurements": {"summary": "The valence offsets were compared with published measurements on 103 pairs, whatever face was measured, and the conduction offsets on 40, many of them derived from measured gaps. They were 0.91 and 0.93 eV off (root mean square). Half of the valence offsets were within 0.38 eV, but 19 missed by over 1 eV, and the worst by 3.9 eV. Sorted afterwards, those with a face that is said to be made neutral by a partly filled plane, or with a warning of a field, did no better than predicting no change, and those with a gap of over 6 eV were about 1.2 eV off. The work and the dipole are unchecked. About a fifth of the library was added after this comparison: most of its magnets, ordered alloys and semimetals, every crystal of over 24 atoms, and those with Pr, Nd or a noble gas.", "properties": {"valence offset": {"bar": "missed, with a mean error in a change of 0.92 eV, against a bar of 0.35 and 1.76 for predicting no change", "least_change_taken_as_resolved": "0.95 eV"}, "conduction offset": {"bar": "missed, with a mean error in a change of 0.70 eV, against a bar of 0.35 and 1.42 for predicting no change", "least_change_taken_as_resolved": "0.95 eV"}}}, "known_limit": "Our DFT code often warns that a k-mesh, which is shifted off Γ, lacks the crystal's symmetry. For 107 bulk crystals with that warning, the HSE06 gaps were within 0.1 eV of VASP's. Its effect on the slabs is untested.", "warnings": ["Nothing tests how far the two crystals would react in time, or whether this interface could be grown. Other faces, endings or oxygen contents can give very different values."], "caution": "Some of these results are doubtful; see the notes after them.", "substrate": {"formula": "SiC", "space_group": "P6_3mc (4H)", "lattice_lengths_A": [3.074, 3.074, 10.063], "face": "(10-10)", "cells_in_the_ending": 1, "outer_planes_before_relaxing": "SiC, Si₂C₂ at 0.9 Å, SiC at 1.8 Å, SiC at 2.7 Å", "on_the_relaxed_bare_face": "each element's outermost atom lies at a depth of 0.0 Å for C and 0.1 Å for Si", "hse06_gap_eV": 3.14, "r2scan_rvv10_gap_without_spin_orbit_coupling_eV": 2.57, "spin_orbit_coupling_included": false, "bare_ionisation_energy_eV": 6.4, "bare_electron_affinity_eV": 3.26}, "film": {"formula": "Cs2P3", "space_group": "Fmmm", "lattice_lengths_A": [9.42, 9.976, 14.971], "face": "(001)", "cells_in_the_ending": 1, "outer_planes_before_relaxing": "Cs, P at 1.6 Å, P₂ at 2.7 Å (the cut goes through a plane of Cs₂, and leaves it partly filled, with Cs)", "on_the_relaxed_bare_face": "each element's outermost atom lies at a depth of 0.0 Å for Cs and 1.3 Å for P", "note": "The lattice lengths are the unstrained crystal's, and the bare levels the strained film's.", "hse06_gap_eV": 1.39, "r2scan_rvv10_gap_without_spin_orbit_coupling_eV": 1.02, "spin_orbit_coupling_included": true, "bare_ionisation_energy_eV": 1.5, "bare_electron_affinity_eV": 0.11}, "fit": "2 cells of Cs₂P₃(001) on 3 of SiC(10-10), with [100] along [1-210], in 92.8 Å² and 228 atoms; the film is strained by +0.9% and −2.1% in the plane and +0.3% along its normal", "values": {"valence_offset_eV": 1.7, "conduction_offset_eV": -0.05, "work_of_separation_J_per_m2": 0.51, "shortest_distance_across_A": 3.18, "interface_dipole_eV": -3.19, "alignment": "between types I and II, as the two conduction edges are nearly level"}, "standard_errors": {}, "definitions": {"valence_offset_eV": "The film's valence edge less the substrate's.", "conduction_offset_eV": "The film's conduction edge less the substrate's.", "work_of_separation_J_per_m2": "The energy to part the interface into two relaxed slabs, with the film still strained.", "shortest_distance_across_A": "The shortest distance between an atom of the substrate and one of the film.", "interface_dipole_eV": "How far joining raises the film's levels against the substrate's, from where a common vacuum level puts them."}, "search": ["the learned potential PET-MAD, with D3's dispersion, relaxed 32 placings, and has a work of separation of 0.66 J/m² for this one", "SiC ends, before relaxing and in one cell of its face, in SiC, Si₂C₂ at 0.9 Å, SiC at 1.8 Å, SiC at 2.7 Å", "Cs₂P₃ ends, before relaxing and in one cell of its face, in Cs, P at 1.6 Å, P₂ at 2.7 Å (the cut goes through a plane of Cs₂, and leaves it partly filled, with Cs)"], "other_endings": [], "bonding": "shortest distance across 3.18 Å (Cs–C, the film's atom first); contacts within 1.17 times their covalent radii and 0.7 Å of both atoms' shortest: Cs–C 6.5 per nm² at 3.18–3.62 Å, Cs–Si 4.3 per nm² at 3.42–3.86 Å", "structure": {"cell_A": [[9.222, 0.0, 0.0], [0.0, 10.063, 0.0], [0.0, 0.0, 56.0]], "symbols": "Si C Si Si C C Si C Si C Si Si C C Si C Si C Si Si C C Si C Si C Si Si C C Si C Si C Si Si C C Si C Si C Si Si C C Si C Si C Si Si C C Si C Si C Si Si C C Si C Si C Si Si C C Si C Si C Si Si C C Si C Si C Si Si C C Si C Si C Si Si C C Si C Si C Si Si C C Si C Si C Si Si C C Si C Si C Si Si C C Si C Si C Si Si C C Si C Si C Si Si C C Si C Si C Si Si C C Si C Si C Si Si C C Si C Si C Si Si C C Si C Si C Si Si C C Si C Cs P P P Cs Cs P P P Cs Cs P P P Cs Cs P P P Cs Cs P P P Cs Cs P P P Cs Cs P P P Cs Cs P P P Cs Cs P P P Cs Cs P P P Cs Cs P P P Cs Cs P P P Cs", "substrate_atoms": 168, "positions_from_the_learned_potential_A": [[1.54, 2.4, 6.92], [1.54, 0.69, 6.86], [3.07, 9.98, 7.47], [3.07, 5.07, 7.78], [3.07, 8.19, 7.71], [3.07, 3.26, 7.48], [1.54, 7.62, 8.44], [1.54, 5.69, 8.52], [0.0, 2.47, 9.42], [9.22, 0.63, 9.39], [1.54, 0.0, 10.26], [1.54, 5.05, 10.32], [1.54, 8.18, 10.3], [1.54, 3.17, 10.25], [3.07, 7.58, 11.16], [3.07, 5.66, 11.16], [1.54, 2.52, 12.05], [1.54, 0.62, 12.05], [3.07, 0.0, 12.94], [3.07, 5.03, 12.94], [3.07, 8.18, 12.94], [3.07, 3.15, 12.94], [1.54, 7.55, 13.83], [1.54, 5.66, 13.83], [0.0, 2.52, 14.72], [0.0, 0.62, 14.72], [1.54, 0.0, 15.6], [1.54, 5.03, 15.6], [1.54, 8.18, 15.6], [1.54, 3.15, 15.6], [3.07, 7.55, 16.49], [3.07, 5.66, 16.49], [1.54, 2.52, 17.38], [1.54, 0.62, 17.38], [3.07, 0.0, 18.27], [3.07, 5.03, 18.27], [3.07, 8.18, 18.27], [3.07, 3.15, 18.27], [1.54, 7.55, 19.15], [1.54, 5.66, 19.15], [0.0, 2.55, 20.05], [0.0, 0.63, 20.04], [1.54, 0.02, 20.9], [1.54, 5.03, 20.94], [1.54, 8.2, 20.95], [1.54, 3.15, 20.92], [3.08, 7.51, 21.79], [3.07, 5.66, 21.82], [1.54, 2.58, 22.77], [1.54, 0.65, 22.69], [0.01, 0.04, 23.45], [0.0, 4.97, 23.64], [0.0, 8.27, 23.7], [9.22, 3.15, 23.52], [1.54, 7.4, 24.24], [1.53, 5.69, 24.39], [4.61, 2.4, 6.92], [4.61, 0.69, 6.86], [6.15, 9.98, 7.47], [6.15, 5.07, 7.78], [6.15, 8.19, 7.71], [6.15, 3.26, 7.48], [4.61, 7.62, 8.44], [4.61, 5.69, 8.52], [3.07, 2.47, 9.42], [3.07, 0.63, 9.39], [4.61, 0.0, 10.26], [4.61, 5.05, 10.32], [4.61, 8.18, 10.3], [4.61, 3.17, 10.25], [6.15, 7.58, 11.16], [6.15, 5.66, 11.16], [4.61, 2.52, 12.05], [4.61, 0.62, 12.05], [6.15, 0.0, 12.94], [6.15, 5.03, 12.94], [6.15, 8.18, 12.94], [6.15, 3.15, 12.94], [4.61, 7.55, 13.83], [4.61, 5.66, 13.83], [3.07, 2.52, 14.72], [3.07, 0.62, 14.72], [4.61, 0.0, 15.6], [4.61, 5.03, 15.6], [4.61, 8.18, 15.6], [4.61, 3.15, 15.6], [6.15, 7.55, 16.49], [6.15, 5.66, 16.49], [4.61, 2.52, 17.38], [4.61, 0.62, 17.38], [6.15, 0.0, 18.27], [6.15, 5.03, 18.27], [6.15, 8.18, 18.27], [6.15, 3.15, 18.27], [4.61, 7.55, 19.15], [4.61, 5.66, 19.15], [3.08, 2.55, 20.05], [3.08, 0.63, 20.04], [4.61, 0.02, 20.9], [4.61, 5.03, 20.94], [4.61, 8.2, 20.95], [4.61, 3.15, 20.92], [6.15, 7.51, 21.78], [6.15, 5.66, 21.81], [4.61, 2.58, 22.76], [4.61, 0.65, 22.69], [3.07, 0.08, 23.55], [3.07, 4.96, 23.69], [3.07, 8.27, 23.69], [3.08, 3.14, 23.55], [4.61, 7.4, 24.24], [4.61, 5.69, 24.39], [7.68, 2.4, 6.92], [7.68, 0.69, 6.86], [9.22, 9.98, 7.47], [9.22, 5.07, 7.78], [9.22, 8.19, 7.71], [9.22, 3.26, 7.48], [7.68, 7.62, 8.44], [7.68, 5.69, 8.52], [6.15, 2.47, 9.42], [6.15, 0.63, 9.39], [7.68, 0.0, 10.26], [7.68, 5.05, 10.32], [7.68, 8.18, 10.3], [7.68, 3.17, 10.25], [9.22, 7.58, 11.16], [9.22, 5.66, 11.16], [7.68, 2.52, 12.05], [7.68, 0.62, 12.05], [9.22, 0.0, 12.94], [9.22, 5.03, 12.94], [9.22, 8.18, 12.94], [9.22, 3.15, 12.94], [7.68, 7.55, 13.83], [7.68, 5.66, 13.83], [6.15, 2.52, 14.72], [6.15, 0.62, 14.72], [7.68, 0.0, 15.6], [7.68, 5.03, 15.6], [7.68, 8.18, 15.6], [7.68, 3.15, 15.6], [9.22, 7.55, 16.49], [9.22, 5.66, 16.49], [7.68, 2.52, 17.38], [7.68, 0.62, 17.38], [9.22, 0.0, 18.27], [9.22, 5.03, 18.27], [9.22, 8.18, 18.27], [9.22, 3.15, 18.27], [7.68, 7.55, 19.15], [7.68, 5.66, 19.15], [6.15, 2.54, 20.05], [6.15, 0.63, 20.04], [7.68, 0.02, 20.89], [7.68, 5.03, 20.94], [7.68, 8.2, 20.95], [7.68, 3.15, 20.92], [0.0, 7.51, 21.77], [0.0, 5.67, 21.8], [7.68, 2.59, 22.77], [7.69, 0.65, 22.7], [6.14, 0.05, 23.46], [6.16, 4.95, 23.69], [6.15, 8.27, 23.7], [6.15, 3.14, 23.57], [7.69, 7.41, 24.24], [7.7, 5.7, 24.37], [9.14, 3.28, 49.14], [6.83, 5.79, 47.76], [8.67, 5.79, 46.68], [4.99, 5.81, 46.68], [6.88, 8.68, 45.6], [6.79, 2.92, 45.59], [4.98, 5.82, 44.53], [8.68, 5.77, 44.53], [6.83, 5.81, 43.44], [4.52, 3.29, 41.85], [9.13, 3.29, 41.84], [6.83, 0.78, 40.25], [4.07, 5.81, 39.16], [0.37, 5.8, 39.17], [6.83, 3.65, 38.09], [6.84, 7.96, 38.09], [0.37, 5.8, 37.02], [4.07, 5.8, 37.02], [2.22, 5.81, 35.93], [4.52, 8.32, 34.34], [9.13, 8.32, 34.34], [6.83, 5.81, 32.74], [8.67, 5.85, 31.67], [5.0, 5.83, 31.64], [6.84, 8.69, 30.21], [6.85, 2.85, 30.65], [5.02, 5.68, 29.51], [8.66, 5.72, 29.54], [6.85, 5.64, 28.44], [4.6, 3.22, 26.52], [4.53, 8.31, 49.14], [2.22, 0.76, 47.76], [4.06, 0.76, 46.68], [0.38, 0.78, 46.68], [2.27, 3.65, 45.6], [2.18, 7.95, 45.59], [0.37, 0.78, 44.53], [4.07, 0.74, 44.53], [2.22, 0.78, 43.44], [9.14, 8.32, 41.85], [4.52, 8.32, 41.84], [2.22, 5.81, 40.25], [8.68, 0.77, 39.16], [4.98, 0.76, 39.17], [2.21, 8.68, 38.09], [2.23, 2.93, 38.09], [4.98, 0.77, 37.02], [8.68, 0.77, 37.02], [6.83, 0.78, 35.93], [9.14, 3.29, 34.34], [4.52, 3.29, 34.34], [2.22, 0.78, 32.74], [4.06, 0.71, 31.65], [0.4, 0.7, 31.62], [2.24, 3.71, 30.63], [2.24, 7.93, 30.2], [0.42, 0.87, 29.49], [4.05, 0.87, 29.52], [2.24, 0.9, 28.42], [0.04, 3.46, 26.64]], "relaxed_positions_A": [[1.54, 2.4, 6.92], [1.54, 0.69, 6.86], [3.07, 9.98, 7.47], [3.07, 5.07, 7.78], [3.07, 8.19, 7.71], [3.07, 3.26, 7.48], [1.54, 7.62, 8.44], [1.54, 5.69, 8.52], [0.0, 2.47, 9.42], [9.22, 0.63, 9.39], [1.54, 0.0, 10.26], [1.54, 5.05, 10.32], [1.54, 8.18, 10.3], [1.54, 3.17, 10.25], [3.07, 7.58, 11.16], [3.07, 5.66, 11.16], [1.54, 2.52, 12.05], [1.54, 0.62, 12.05], [3.07, 0.0, 12.94], [3.07, 5.03, 12.94], [3.07, 8.18, 12.94], [3.07, 3.15, 12.94], [1.54, 7.55, 13.83], [1.54, 5.66, 13.83], [0.0, 2.52, 14.72], [0.0, 0.62, 14.72], [1.54, 0.0, 15.6], [1.54, 5.03, 15.6], [1.54, 8.18, 15.6], [1.54, 3.15, 15.6], [3.07, 7.55, 16.49], [3.07, 5.66, 16.49], [1.54, 2.52, 17.38], [1.54, 0.62, 17.38], [3.07, 0.0, 18.27], [3.07, 5.03, 18.27], [3.07, 8.18, 18.27], [3.07, 3.15, 18.27], [1.54, 7.55, 19.15], [1.54, 5.66, 19.15], [-0.0, 2.54, 20.05], [-0.0, 0.63, 20.04], [1.54, 0.01, 20.9], [1.54, 5.02, 20.94], [1.54, 8.19, 20.96], [1.54, 3.14, 20.93], [3.08, 7.51, 21.81], [3.08, 5.65, 21.83], [1.53, 2.58, 22.77], [1.54, 0.66, 22.71], [-0.01, 0.05, 23.42], [0.0, 4.98, 23.65], [-0.0, 8.28, 23.72], [9.22, 3.14, 23.56], [1.54, 7.43, 24.28], [1.53, 5.71, 24.38], [4.61, 2.4, 6.92], [4.61, 0.69, 6.86], [6.15, 9.98, 7.47], [6.15, 5.07, 7.78], [6.15, 8.19, 7.71], [6.15, 3.26, 7.48], [4.61, 7.62, 8.44], [4.61, 5.69, 8.52], [3.07, 2.47, 9.42], [3.07, 0.63, 9.39], [4.61, 0.0, 10.26], [4.61, 5.05, 10.32], [4.61, 8.18, 10.3], [4.61, 3.17, 10.25], [6.15, 7.58, 11.16], [6.15, 5.66, 11.16], [4.61, 2.52, 12.05], [4.61, 0.62, 12.05], [6.15, 0.0, 12.94], [6.15, 5.03, 12.94], [6.15, 8.18, 12.94], [6.15, 3.15, 12.94], [4.61, 7.55, 13.83], [4.61, 5.66, 13.83], [3.07, 2.52, 14.72], [3.07, 0.62, 14.72], [4.61, 0.0, 15.6], [4.61, 5.03, 15.6], [4.61, 8.18, 15.6], [4.61, 3.15, 15.6], [6.15, 7.55, 16.49], [6.15, 5.66, 16.49], [4.61, 2.52, 17.38], [4.61, 0.62, 17.38], [6.15, 0.0, 18.27], [6.15, 5.03, 18.27], [6.15, 8.18, 18.27], [6.15, 3.15, 18.27], [4.61, 7.55, 19.15], [4.61, 5.66, 19.15], [3.07, 2.54, 20.05], [3.07, 0.63, 20.04], [4.62, 0.01, 20.9], [4.61, 5.03, 20.94], [4.61, 8.19, 20.95], [4.61, 3.15, 20.92], [6.15, 7.52, 21.82], [6.15, 5.65, 21.83], [4.61, 2.56, 22.75], [4.62, 0.66, 22.66], [3.11, 0.08, 23.47], [3.07, 4.97, 23.69], [3.08, 8.29, 23.73], [3.08, 3.12, 23.57], [4.62, 7.42, 24.28], [4.61, 5.7, 24.4], [7.68, 2.4, 6.92], [7.68, 0.69, 6.86], [9.22, 9.98, 7.47], [9.22, 5.07, 7.78], [9.22, 8.19, 7.71], [9.22, 3.26, 7.48], [7.68, 7.62, 8.44], [7.68, 5.69, 8.52], [6.15, 2.47, 9.42], [6.15, 0.63, 9.39], [7.68, 0.0, 10.26], [7.68, 5.05, 10.32], [7.68, 8.18, 10.3], [7.68, 3.17, 10.25], [9.22, 7.58, 11.16], [9.22, 5.66, 11.16], [7.68, 2.52, 12.05], [7.68, 0.62, 12.05], [9.22, 0.0, 12.94], [9.22, 5.03, 12.94], [9.22, 8.18, 12.94], [9.22, 3.15, 12.94], [7.68, 7.55, 13.83], [7.68, 5.66, 13.83], [6.15, 2.52, 14.72], [6.15, 0.62, 14.72], [7.68, 0.0, 15.6], [7.68, 5.03, 15.6], [7.68, 8.18, 15.6], [7.68, 3.15, 15.6], [9.22, 7.55, 16.49], [9.22, 5.66, 16.49], [7.68, 2.52, 17.38], [7.68, 0.62, 17.38], [9.22, 0.0, 18.27], [9.22, 5.03, 18.27], [9.22, 8.18, 18.27], [9.22, 3.15, 18.27], [7.68, 7.55, 19.15], [7.68, 5.66, 19.15], [6.15, 2.54, 20.05], [6.15, 0.63, 20.03], [7.68, 0.01, 20.92], [7.68, 5.03, 20.94], [7.68, 8.19, 20.96], [7.68, 3.14, 20.92], [-0.0, 7.52, 21.8], [0.0, 5.66, 21.82], [7.69, 2.57, 22.77], [7.67, 0.66, 22.7], [6.13, 0.13, 23.63], [6.15, 4.97, 23.69], [6.14, 8.28, 23.7], [6.14, 3.13, 23.55], [7.67, 7.42, 24.28], [7.69, 5.7, 24.37], [9.1, 3.26, 49.08], [6.79, 5.77, 47.7], [8.63, 5.77, 46.62], [4.95, 5.79, 46.62], [6.84, 8.66, 45.54], [6.76, 2.9, 45.53], [4.95, 5.79, 44.48], [8.65, 5.75, 44.48], [6.8, 5.79, 43.39], [4.49, 3.27, 41.79], [9.1, 3.27, 41.79], [6.79, 0.76, 40.2], [4.03, 5.79, 39.11], [0.34, 5.78, 39.11], [6.79, 3.63, 38.04], [6.8, 7.94, 38.04], [0.34, 5.78, 36.97], [4.03, 5.78, 36.96], [2.19, 5.79, 35.88], [4.49, 8.3, 34.28], [9.1, 8.3, 34.28], [6.79, 5.79, 32.69], [8.66, 5.87, 31.59], [4.94, 5.85, 31.57], [6.8, 8.64, 30.12], [6.81, 2.86, 30.67], [4.96, 5.59, 29.46], [8.64, 5.64, 29.48], [6.81, 5.6, 28.37], [4.68, 3.11, 26.56], [4.49, 8.29, 49.08], [2.18, 0.74, 47.7], [4.02, 0.74, 46.62], [0.34, 0.76, 46.62], [2.23, 3.63, 45.54], [2.15, 7.93, 45.53], [0.34, 0.76, 44.48], [4.04, 0.72, 44.48], [2.19, 0.76, 43.39], [9.1, 8.3, 41.79], [4.49, 8.3, 41.79], [2.18, 5.79, 40.2], [8.64, 0.75, 39.11], [4.95, 0.74, 39.11], [2.18, 8.66, 38.04], [2.19, 2.9, 38.04], [4.95, 0.75, 36.97], [8.64, 0.75, 36.96], [6.8, 0.76, 35.88], [9.1, 3.27, 34.28], [4.49, 3.27, 34.28], [2.18, 0.76, 32.69], [4.04, 0.67, 31.58], [0.34, 0.67, 31.55], [2.19, 3.68, 30.67], [2.2, 7.95, 30.08], [0.37, 0.93, 29.44], [4.04, 0.93, 29.46], [2.21, 0.95, 28.35], [0.09, 3.48, 26.72]], "largest_force_eV_per_A": 0.236}, "notes_on_the_results": {"warnings": ["Alone, the slab of SiC has states deep in its gap, as a face that isn't fully reconstructed does. Its bare levels, the dipole and the work may therefore be far from a real surface's, and so may the line-up where the crystals hardly bond.", "Cs₂P₃'s bare levels, and so the dipole, are those of its partly filled plane, and may be far from a real surface's. So may the line-up, where the crystals hardly bond.", "The joined cell has next to no gap in r²SCAN, so the offsets depend on how the states there are filled.", "The joined cell has rearranged, moving an atom of Cs in Cs₂P₃ by 4.9 Å, and another search could end elsewhere."]}, "run_times": ["structure search with the learned potential PET-MAD and D3 (228 atoms): 1,176 s on 16 vCPUs (AMD EPYC).", "r²SCAN+rVV10 potentials and edges of a bulk crystal in our DFT code, 2 runs (8 to 10 atoms): 7 to 9 s each on 16 vCPUs (AMD EPYC).", "HSE06 band edges of a bulk crystal in our DFT code, 2 runs (8 to 10 atoms): 6 to 12 s each on 16 vCPUs (AMD EPYC, Intel Xeon).", "r²SCAN+rVV10 relaxation of a slab in our DFT code, 3 runs (60 to 228 atoms): 43 to 949 s each on 16 vCPUs (AMD EPYC).", "r²SCAN+rVV10 single point of a slab in our DFT code, 3 runs (60 to 228 atoms): 22 to 152 s each on 16 vCPUs (AMD EPYC)."]}